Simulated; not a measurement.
{"formula": "La3MgAlTe7", "space_group": "P6_3", "property": "band gap", "method": {"name": "HSE06, without phonons or spin–orbit coupling, but for the values that name the coupling", "program": "dft", "known_error": "In our tests on 150 semiconductors to which it gave 1 to 4 eV, HSE06 missed the measured gap by 0.3 eV on average, and was up to about 1 eV too narrow in ionic ones."}, "notes": ["HSE06's band edges were sought on its k-mesh, at points where the ground state's bands lie at or near their edges, and where its own levels pointed to a narrower gap. So a place that symmetry doesn't fix is usually taken from those bands, and is only rough.", "The change that spin–orbit coupling makes to the gap is from HSE06 made self-consistent with it.", "HSE06's band edges weren't searched for again with the coupling, so its gap with that may really be narrower.", "In our tests on 16 gaps under 4 eV, HSE06 with the coupling was 0.2 eV narrower than measured on average, and it can be 1 eV narrower in an ionic crystal.", "Coordinates of k are in the reciprocal axes of the conventional cell."], "caution": "The crystal's structure or ground state is in some doubt; see the notes after the results.", "values": {"band_gap_eV": 2.04, "gap_type": "indirect", "valence_top_at": "Γ", "conduction_bottom_at": "near k = (0, 0, 0.28)", "least_direct_gap_eV": 2.2, "least_direct_gap_at": "near k = (0, 0, 0.22)", "band_gap_with_spin_orbit_eV": 1.72, "least_direct_gap_with_spin_orbit_eV": 1.9}, "structure": {"cell": {"a": 11.243, "c": 6.983}, "sites": [["La", "6c", 0.1565, 0.3762, 0], ["Mg", "2a", 0, 0, 0.3038], ["Al", "2b", "1/3", "2/3", 0.4111], ["Te", "2b", "1/3", "2/3", 0.7827], ["Te", "6c", 0.1051, 0.2469, 0.5631], ["Te", "6c", 0.0862, 0.565, 0.2707]], "relaxed_in": "r²SCAN+rVV10", "starting_structure": "a guess, made by putting other elements into another crystal's structure, and relaxing or resizing it with learned potentials"}, "ground_state": {"method": "r²SCAN+rVV10", "program": "dft", "energy_above_hull_meV_per_atom": 0, "band_gap_eV": 1.73, "band_gap_with_spin_orbit_eV": 1.46, "magnetic_order": "none"}, "notes_on_the_results": {"notes": ["At their nearest, the two edges' k-points lie 0.25 Å⁻¹ apart.", "The remaining notes are on the crystal's structure and ground state.", "The ground state's band edges weren't searched for again with spin–orbit coupling, so its gap with that may be too wide."]}, "run_times": {"this_property": ["HSE06 single point with band energies (24 atoms, 16 k-points, bands at 5 k-points): 58 s on 32 vCPUs (AMD EPYC).", "HSE06 single point with band energies (24 atoms, 12 k-points, bands at 2 k-points): 68 s on 16 vCPUs (AMD EPYC).", "HSE06+SOC single point with band energies (24 atoms, 12 k-points, bands at 2 k-points): 6.9 min on 32 vCPUs (AMD EPYC).", "Together these used 4.5 vCPU-hours."]}}